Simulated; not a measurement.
{"material": "P6₃/mmc MoS₂(0001) on P6₃mc BeO(0001)A", "family": "junctions of semiconductors and insulators", "design": {"substrate": "BeO", "film": "MoS2", "fit": 1}, "method": "One abrupt interface between two stoichiometric slabs in vacuum, at 0 K, with the film strained to the substrate. Indices are on the axes of each space group's standard setting. Each crystal was relaxed beforehand in r²SCAN+rVV10 in VASP. The learned potential PET-MAD ranked its faces and endings, and with D3 chose the arrangement, and but for magnetic metals and some other magnets set the film's thinning and inner displacements and each slab's far face, which DFT holds as they are. r²SCAN+rVV10 in our DFT code (PAW, 480 eV, dipole correction) relaxed up to 6 Å on each side of the interface, and the same atoms of each slab alone, for up to three pairs of endings. The values are those of the pair with the highest work of separation less the cost of its two cuts, which is the potential's less what the bare slabs gain in DFT. Band edges are those of the unstrained bulk crystals in HSE06, plus any spin–orbit shift from r²SCAN in VASP, lined up by the atoms' potentials in each slab's middle, and followed to the interface along any field there.", "check_against_measurements": {"summary": "The valence offsets were compared with published measurements on 103 pairs, whatever face was measured, and the conduction offsets on 40, many of them derived from measured gaps. They were 0.91 and 0.93 eV off (root mean square). Half of the valence offsets were within 0.38 eV, but 19 missed by over 1 eV, and the worst by 3.9 eV. Sorted afterwards, those with a face that is said to be made neutral by a partly filled plane, or with a warning of a field, did no better than predicting no change, and those with a gap of over 6 eV were about 1.2 eV off. The work and the dipole are unchecked. About a fifth of the library was added after this comparison: most of its magnets, ordered alloys and semimetals, every crystal of over 24 atoms, and those with Pr, Nd or a noble gas.", "properties": {"valence offset": {"bar": "missed, with a mean error in a change of 0.92 eV, against a bar of 0.35 and 1.76 for predicting no change", "least_change_taken_as_resolved": "0.95 eV"}, "conduction offset": {"bar": "missed, with a mean error in a change of 0.70 eV, against a bar of 0.35 and 1.42 for predicting no change", "least_change_taken_as_resolved": "0.95 eV"}}}, "warnings": ["Nothing tests how far the two crystals would react in time, or whether this interface could be grown. Other faces, endings or oxygen contents can give very different values."], "caution": "Some of these results are doubtful; see the notes after them.", "substrate": {"formula": "BeO", "space_group": "P6_3mc", "lattice_lengths_A": [2.689, 2.689, 4.366], "face": "(0001)A", "cells_in_the_ending": 4, "outer_planes_before_relaxing": "Be₃, O₄ at 0.5 Å, Be₄ at 2.2 Å, O₄ at 2.7 Å", "on_the_relaxed_bare_face": "each element's outermost atom lies at a depth of 0.0 Å for Be and 0.2 Å for O", "hse06_gap_eV": 9.59, "r2scan_rvv10_gap_without_spin_orbit_coupling_eV": 8.51, "spin_orbit_coupling_included": false, "bare_ionisation_energy_eV": 7.41, "bare_electron_affinity_eV": -2.19}, "film": {"formula": "MoS2", "space_group": "P6_3/mmc", "lattice_lengths_A": [3.175, 3.175, 12.402], "face": "(0001)", "cells_in_the_ending": 1, "outer_planes_before_relaxing": "S, Mo at 1.6 Å", "on_the_relaxed_bare_face": "each element's outermost atom lies at a depth of 0.0 Å for S and 1.6 Å for Mo", "note": "The lattice lengths are the unstrained crystal's, and the bare levels the strained film's.", "hse06_gap_eV": 1.45, "r2scan_rvv10_gap_without_spin_orbit_coupling_eV": 1.01, "spin_orbit_coupling_included": true, "bare_ionisation_energy_eV": 5.62, "bare_electron_affinity_eV": 4.17}, "fit": "3 cells of MoS₂(0001) on 4 of BeO(0001)A, with [01-10] along [11-20], in 25.0 Å² and 108 atoms; the film is strained by −2.2% and −2.2% in the plane and +1.7% along its normal", "values": {"valence_offset_eV": 1.75, "conduction_offset_eV": -6.4, "work_of_separation_J_per_m2": 0.4, "shortest_distance_across_A": 3.03, "interface_dipole_eV": -0.04, "alignment": "straddling (type I), with the lower conduction edge in MoS₂ and the higher valence edge in MoS₂"}, "standard_errors": {"valence_offset_eV": 0.22, "conduction_offset_eV": 0.22, "interface_dipole_eV": 0.22}, "definitions": {"valence_offset_eV": "The film's valence edge less the substrate's.", "conduction_offset_eV": "The film's conduction edge less the substrate's.", "work_of_separation_J_per_m2": "The energy to part the interface into two relaxed slabs, with the film still strained.", "shortest_distance_across_A": "The shortest distance between an atom of the substrate and one of the film.", "interface_dipole_eV": "How far joining raises the film's levels against the substrate's, from where a common vacuum level puts them.", "standard_errors": "Rough allowances for tied endings, a field in a slab, charge in r²SCAN's bands or a semimetal's gap on the k-mesh. They aren't statistical, and leave out the method's own error."}, "search": ["the learned potential PET-MAD, with D3's dispersion, relaxed 32 placings of 2 pairs of endings, and has a work of separation of 0.49 J/m² for this one", "BeO(0001)A is made neutral by a partly filled outer plane, and ends, before relaxing and in 4 cells of its face, in Be₃, O₄ at 0.5 Å, Be₄ at 2.2 Å, O₄ at 2.7 Å", "MoS₂ ends, before relaxing and in one cell of its face, in S, Mo at 1.6 Å"], "other_endings": ["in the same DFT with BeO ending in O, Be₄ at 1.7 Å, O₄ at 2.2 Å, which ranks 0.53 J/m² behind: valence offset +4.09 eV, conduction offset −4.06 eV, dipole −0.15 eV and work of separation 0.33 J/m², with a bare ionisation energy of 9.86 eV for BeO and S–O nearest across (its joined cell's furthest atom, of O, moved 1.64 Å; less sure, for a field in a slab, states deep in a bare slab's gap, a rearranged joined cell and a rearranged bare slab)"], "bonding": "shortest distance across 3.03 Å (S–Be, the film's atom first); contacts within 1.17 times their covalent radii and 0.7 Å of both atoms' shortest: none", "structure": {"cell_A": [[5.377, 0.0, 0.0], [-2.689, 4.657, 0.0], [0.0, 0.0, 57.6]], "symbols": "Be O O O O Be Be Be Be O O O O Be Be Be Be O O O O Be Be Be Be O O O O Be Be Be Be O O O O Be Be Be Be O O O O Be Be Be Be O O O O Be Be Be Be O O O O Be Be Be Be O O O O Be Be Be S Mo S S Mo S S Mo S S Mo S S Mo S S Mo S S Mo S S Mo S S Mo S S Mo S S Mo S S Mo S", "substrate_atoms": 72, "positions_from_the_learned_potential_A": [[-1.34, 2.33, 7.3], [4.03, 0.87, 7.86], [2.77, 3.06, 7.86], [1.34, 0.78, 8.02], [-0.08, 3.06, 7.86], [1.34, 3.88, 8.25], [2.6, 1.5, 8.51], [-1.34, 3.99, 8.51], [0.09, 1.5, 8.52], [1.34, 3.88, 10.0], [2.69, 1.55, 10.13], [-1.35, 3.88, 10.13], [-0.0, 1.55, 10.13], [4.03, 0.77, 10.62], [2.68, 3.11, 10.62], [1.34, 0.78, 10.66], [0.01, 3.11, 10.62], [4.03, 0.78, 12.28], [2.69, 3.1, 12.28], [1.34, 0.78, 12.28], [-0.0, 3.1, 12.28], [1.34, 3.88, 12.81], [2.69, 1.55, 12.81], [-1.34, 3.88, 12.81], [-0.0, 1.55, 12.81], [1.34, 3.88, 14.46], [2.69, 1.55, 14.46], [-1.34, 3.88, 14.46], [-0.0, 1.55, 14.46], [4.03, 0.78, 14.99], [2.69, 3.1, 14.99], [1.34, 0.78, 14.99], [-0.0, 3.1, 14.99], [4.03, 0.78, 16.64], [2.69, 3.1, 16.64], [1.34, 0.78, 16.64], [-0.0, 3.1, 16.64], [1.34, 3.88, 17.17], [2.69, 1.55, 17.17], [-1.34, 3.88, 17.17], [-0.0, 1.55, 17.17], [1.34, 3.88, 18.82], [2.69, 1.55, 18.82], [-1.34, 3.88, 18.82], [-0.0, 1.55, 18.82], [4.03, 0.78, 19.36], [2.69, 3.1, 19.36], [1.34, 0.78, 19.36], [-0.0, 3.1, 19.36], [4.03, 0.78, 21.01], [2.69, 3.1, 21.01], [1.34, 0.78, 21.01], [-0.0, 3.1, 21.01], [1.34, 3.88, 21.54], [2.69, 1.55, 21.54], [-1.34, 3.88, 21.54], [-0.0, 1.55, 21.54], [1.34, 3.88, 23.17], [2.68, 1.55, 23.19], [-1.34, 3.89, 23.18], [0.0, 1.55, 23.18], [4.03, 0.74, 23.75], [2.66, 3.13, 23.75], [1.34, 0.78, 23.64], [0.03, 3.12, 23.75], [4.02, 0.83, 25.35], [2.74, 3.09, 25.35], [1.34, 0.78, 25.39], [-0.04, 3.06, 25.35], [2.72, 1.58, 25.56], [-1.33, 3.84, 25.56], [-0.04, 1.56, 25.56], [-1.33, 2.36, 50.3], [-0.43, 0.8, 48.73], [-1.33, 2.36, 47.15], [-0.43, 0.81, 44.1], [-1.33, 2.36, 42.53], [-0.43, 0.81, 40.95], [-1.33, 2.36, 37.8], [-0.43, 0.81, 36.23], [-1.33, 2.36, 34.65], [-0.44, 0.8, 31.63], [-1.33, 2.36, 30.05], [-0.43, 0.81, 28.48], [1.36, 3.91, 50.3], [2.26, 2.36, 48.73], [1.36, 3.91, 47.15], [2.26, 2.36, 44.1], [1.36, 3.91, 42.53], [2.26, 2.36, 40.95], [1.36, 3.91, 37.8], [2.26, 2.36, 36.23], [1.36, 3.91, 34.65], [2.25, 2.36, 31.63], [1.36, 3.91, 30.05], [2.25, 2.35, 28.48], [1.36, 0.8, 50.3], [-0.43, 3.91, 48.73], [1.36, 0.8, 47.15], [-0.43, 3.91, 44.1], [1.36, 0.81, 42.53], [-0.43, 3.91, 40.95], [1.36, 0.81, 37.8], [-0.43, 3.91, 36.23], [1.36, 0.81, 34.65], [-0.43, 3.91, 31.63], [1.36, 0.8, 30.06], [-0.44, 3.91, 28.48]], "relaxed_positions_A": [[-1.34, 2.33, 7.3], [4.03, 0.87, 7.86], [2.77, 3.06, 7.86], [1.34, 0.78, 8.02], [-0.08, 3.06, 7.86], [1.34, 3.88, 8.25], [2.6, 1.5, 8.51], [-1.34, 3.99, 8.51], [0.09, 1.5, 8.52], [1.34, 3.88, 10.0], [2.69, 1.55, 10.13], [-1.35, 3.88, 10.13], [-0.0, 1.55, 10.13], [4.03, 0.77, 10.62], [2.68, 3.11, 10.62], [1.34, 0.78, 10.66], [0.01, 3.11, 10.62], [4.03, 0.78, 12.28], [2.69, 3.1, 12.28], [1.34, 0.78, 12.28], [0.0, 3.1, 12.28], [1.34, 3.88, 12.81], [2.69, 1.55, 12.81], [-1.34, 3.88, 12.81], [0.0, 1.55, 12.81], [1.34, 3.88, 14.46], [2.69, 1.55, 14.46], [-1.34, 3.88, 14.46], [0.0, 1.55, 14.46], [4.03, 0.78, 14.99], [2.69, 3.1, 14.99], [1.34, 0.78, 14.99], [0.0, 3.1, 14.99], [4.03, 0.78, 16.64], [2.69, 3.1, 16.64], [1.34, 0.78, 16.64], [0.0, 3.1, 16.64], [1.34, 3.88, 17.17], [2.69, 1.55, 17.17], [-1.34, 3.88, 17.17], [0.0, 1.55, 17.17], [1.34, 3.88, 18.82], [2.69, 1.55, 18.82], [-1.34, 3.88, 18.82], [0.0, 1.55, 18.82], [4.03, 0.78, 19.36], [2.69, 3.1, 19.36], [1.34, 0.78, 19.36], [0.0, 3.1, 19.36], [4.03, 0.78, 21.01], [2.69, 3.1, 21.01], [1.34, 0.78, 21.01], [0.0, 3.1, 21.01], [1.34, 3.88, 21.54], [2.69, 1.55, 21.54], [-1.34, 3.88, 21.54], [0.0, 1.55, 21.54], [1.34, 3.88, 23.17], [2.68, 1.55, 23.18], [-1.34, 3.89, 23.18], [0.01, 1.55, 23.18], [4.03, 0.74, 23.76], [2.66, 3.13, 23.76], [1.34, 0.78, 23.65], [0.03, 3.12, 23.76], [4.02, 0.83, 25.36], [2.74, 3.09, 25.36], [1.34, 0.78, 25.4], [-0.04, 3.06, 25.36], [2.72, 1.58, 25.57], [-1.33, 3.84, 25.57], [-0.04, 1.56, 25.57], [-1.33, 2.36, 50.39], [-0.44, 0.8, 48.82], [-1.33, 2.36, 47.24], [-0.43, 0.81, 44.2], [-1.33, 2.36, 42.62], [-0.44, 0.81, 41.04], [-1.33, 2.36, 37.89], [-0.44, 0.8, 36.32], [-1.33, 2.36, 34.74], [-0.44, 0.8, 31.64], [-1.33, 2.36, 30.06], [-0.43, 0.81, 28.48], [1.36, 3.91, 50.39], [2.25, 2.35, 48.82], [1.36, 3.91, 47.24], [2.25, 2.36, 44.2], [1.36, 3.91, 42.62], [2.25, 2.36, 41.04], [1.36, 3.91, 37.89], [2.25, 2.36, 36.32], [1.36, 3.91, 34.74], [2.25, 2.36, 31.64], [1.36, 3.91, 30.05], [2.25, 2.35, 28.48], [1.36, 0.8, 50.39], [-0.44, 3.91, 48.82], [1.36, 0.8, 47.24], [-0.43, 3.91, 44.2], [1.36, 0.81, 42.62], [-0.44, 3.91, 41.04], [1.36, 0.81, 37.89], [-0.44, 3.91, 36.32], [1.36, 0.8, 34.74], [-0.43, 3.91, 31.64], [1.36, 0.81, 30.06], [-0.44, 3.92, 28.48]], "largest_force_eV_per_A": 0.033}, "notes_on_the_results": {"warnings": ["The slab of BeO carries a field, by which its levels are put 1.46 eV higher at the interface than in its middle. The values are less sure for that.", "Alone, the slab of BeO has states deep in its gap, as a face that isn't fully reconstructed does. Its bare levels, the dipole and the work may therefore be far from a real surface's, and so may the line-up where the crystals hardly bond."]}, "run_times": ["structure search with the learned potential PET-MAD and D3 (108 atoms): 252 s on 16 vCPUs (AMD EPYC).", "r²SCAN+rVV10 potentials and edges of a bulk crystal in our DFT code, 2 runs (4 to 6 atoms): 3 to 5 s each on 16 vCPUs (AMD EPYC, Intel Xeon).", "HSE06 band edges of a bulk crystal in our DFT code, 2 runs (4 to 6 atoms): 4 to 6 s each on 16 vCPUs (AMD EPYC).", "r²SCAN+rVV10 relaxation of a slab in our DFT code, 5 runs (36 to 108 atoms): 17 to 190 s each on 16 vCPUs (AMD EPYC).", "r²SCAN+rVV10 single point of a slab in our DFT code, 5 runs (36 to 108 atoms): 22 to 133 s each on 16 vCPUs (AMD EPYC)."]}